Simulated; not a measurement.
{"formula": "GaIrSe3", "space_group": "Pnma", "property": "effective masses", "method": {"name": "r²SCAN without spin–orbit coupling or phonons, as the bare bands' conductivity masses, averaged over each edge's carriers at 300 K", "program": "The DFT code and BoltzTraP2 26.3.1", "known_error": "In our tests against HSE06 with spin–orbit coupling, r²SCAN's mean masses were 8% off for the electrons of 12 semiconductors and 13% off for the holes of nine, which were mostly too light."}, "notes": ["A carrier's mass is the harmonic mean over directions.", "The distance to the next band is the least at one k-point, among the states within 0.1 eV of the edge.", "Spin–orbit coupling on its heavy atoms can change the masses markedly.", "Coordinates of k are in the reciprocal axes of the conventional cell.", "The remaining notes are on the crystal's structure and ground state.", "The gap in r²SCAN is typically 20 to 30% too narrow, by our tests."], "caution": "Some of these results are doubtful; see the notes after them.", "values": {"electron_mass_mₑ": 1.0, "electron_masses_by_direction_mₑ": {"along a": 0.91, "along b": 0.94, "along c": 1.2}, "electron_density_of_states_mass_mₑ": 1.8, "effective_density_of_conduction_states_at_300_K_per_cm3": 6.2e+19, "conduction_bottom_at": "near k = (0, 0.47, 0)", "distance_to_the_next_conduction_band_eV": 0.0, "hole_mass_mₑ": 1.0, "hole_masses_by_direction_mₑ": {"along c": 0.67, "along a": 1.2, "along b": 1.7}, "hole_density_of_states_mass_mₑ": 1.5, "effective_density_of_valence_states_at_300_K_per_cm3": 4.8e+19, "valence_top_at": "near k = (0, 0.05, 0)", "distance_to_the_next_valence_band_eV": 0.14}, "structure": {"cell": {"a": 10.218, "b": 3.805, "c": 12.641}, "sites": [["Ga", "4c", 0.2481, 0.25, 0.2077], ["Ir", "4c", 0.4035, 0.25, 0.8945], ["Se", "4c", 0.2605, 0.25, 0.3979], ["Se", "4c", 0.3981, 0.25, 0.6947], ["Se", "4c", 0.4392, 0.25, 0.0905]], "relaxed_in": "r²SCAN", "starting_structure": "a guess, made by putting other elements into another crystal's structure, and relaxing or resizing it with learned potentials"}, "ground_state": {"method": "r²SCAN", "program": "dft", "energy_above_hull_meV_per_atom": 0, "magnetic_order": "none"}, "notes_on_the_results": {"notes": ["HSE06 puts the conduction bottom at Γ, so the electrons' masses may differ from these."]}, "run_times": {"this_property": ["r²SCAN single point with band energies, 6 runs (20 atoms, 20 k-points): from 15 s (bands at 32 k-points) to 65 s (bands at 320 k-points) on 16 vCPUs (AMD EPYC), summing to 3.7 min.", "r²SCAN single point with band energies (20 atoms, 20 k-points, bands at 2 k-points): 17 s on 4 vCPUs (AMD EPYC).", "BoltzTraP2, band interpolation and Boltzmann transport (20 atoms, 10 bands, 494 irreducible k-points): 13 s on 4 vCPUs (AMD EPYC).", "Together these used 61 vCPU-minutes."]}}